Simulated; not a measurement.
{"series": "Ordered monolayers: R–SH → RS* + H*; bare wurtzite ZnO(10-10); 2.39 molecules per nm²", "what_changes": "the tail", "about": "These values are gathered from the members' own records, and the series may have further members that aren't given here. A pair of members is compared in the methods that have both. The methods disagree on it if two put it in opposite orders, each by more than any stated margin, and it's otherwise too close to tell if one is within that margin. Signs are counted likewise. A percentage is null where the mean size is within the margin. Agreement between methods doesn't show that they're right.", "quantities": [{"quantity": "the energy of the equation, per molecule, in eV", "methods_and_checks": ["Plane-wave PAW DFT in VASP 6.6.1, at 0 K with no vibrations. rev-vdW-DF2 relaxed the structures, and r²SCAN+rVV10, optB88-vdW and BEEF-vdW are single points on those. These calculations missed our marks against measured monolayers, as their changes of work function are off by 69 to 87%, mostly too negative, and their energies are unchecked. A second, harder search of 55 random layers found a packing over 0.1 eV lower for 3 of them, by up to 0.3 eV (16%). It moved their changes of work function, which depend strongly on the packing, by about 0.14 eV (12%) on average, and by up to 1.6 eV."], "members": [{"member": "R = 1H,1H,2H,2H-perfluorohexyl", "rev-vdW-DF2": -2.37, "r²SCAN+rVV10": -2.63, "optB88-vdW": -2.7, "BEEF-vdW": -2.23}, {"member": "R = pentafluorophenyl", "rev-vdW-DF2": -2.24, "r²SCAN+rVV10": -2.5, "optB88-vdW": -2.47, "BEEF-vdW": -2.09}, {"member": "R = phenyl", "rev-vdW-DF2": -2.31, "r²SCAN+rVV10": -2.57, "optB88-vdW": -2.51, "BEEF-vdW": -1.9}, {"member": "R = benzyl", "rev-vdW-DF2": -2.42, "r²SCAN+rVV10": -2.65, "optB88-vdW": -2.65, "BEEF-vdW": -2.07}, {"member": "R = 1H,1H,2H,2H-perfluorodecyl", "rev-vdW-DF2": -2.57, "r²SCAN+rVV10": -2.89, "optB88-vdW": -3.11, "BEEF-vdW": -2.56}, {"member": "R = 12,12,12-trifluorododecyl", "rev-vdW-DF2": -2.78, "r²SCAN+rVV10": -2.95, "optB88-vdW": -3.23, "BEEF-vdW": -2.57}, {"member": "R = biphenyl-4-yl", "rev-vdW-DF2": -2.59, "r²SCAN+rVV10": -2.87, "optB88-vdW": -2.91, "BEEF-vdW": -2.11}], "agreement": {"margin": 0.1, "all methods": {"on_each_member's_sign": {"agree": 7, "disagree": 0}, "on_each_pair's_order": {"agree": 10, "disagree": 1, "too_close_to_tell": 10}}, "r²SCAN+rVV10 against rev-vdW-DF2": {"on_each_member's_sign": {"agree": 7, "disagree": 0}, "on_each_pair's_order": {"agree": 14, "disagree": 0, "too_close_to_tell": 7}, "mean_difference": -0.254, "mean_absolute_difference_as_percent_of_the_mean_size": 10.3, "mean_absolute_difference_in_changes_between_members_as_percent_of_their_mean_size": 23.1}, "optB88-vdW against rev-vdW-DF2": {"on_each_member's_sign": {"agree": 7, "disagree": 0}, "on_each_pair's_order": {"agree": 17, "disagree": 0, "too_close_to_tell": 4}, "mean_difference": -0.329, "mean_absolute_difference_as_percent_of_the_mean_size": 13.3, "mean_absolute_difference_in_changes_between_members_as_percent_of_their_mean_size": 65.5}, "BEEF-vdW against rev-vdW-DF2": {"on_each_member's_sign": {"agree": 7, "disagree": 0}, "on_each_pair's_order": {"agree": 12, "disagree": 1, "too_close_to_tell": 8}, "mean_difference": 0.25, "mean_absolute_difference_as_percent_of_the_mean_size": 10.1, "mean_absolute_difference_in_changes_between_members_as_percent_of_their_mean_size": 90.3}}}, {"quantity": "the change of work function, in eV", "methods_and_checks": ["Plane-wave PAW DFT in VASP 6.6.1, at 0 K with no vibrations. rev-vdW-DF2 relaxed the structures, and r²SCAN+rVV10, optB88-vdW and BEEF-vdW are single points on those. These calculations missed our marks against measured monolayers, as their changes of work function are off by 69 to 87%, mostly too negative, and their energies are unchecked. A second, harder search of 55 random layers found a packing over 0.1 eV lower for 3 of them, by up to 0.3 eV (16%). It moved their changes of work function, which depend strongly on the packing, by about 0.14 eV (12%) on average, and by up to 1.6 eV."], "members": [{"member": "R = 1H,1H,2H,2H-perfluorohexyl", "rev-vdW-DF2": -0.07, "r²SCAN+rVV10": 0.0, "optB88-vdW": -0.06, "BEEF-vdW": 0.01}, {"member": "R = pentafluorophenyl", "rev-vdW-DF2": 0.26, "r²SCAN+rVV10": 0.3, "optB88-vdW": 0.26, "BEEF-vdW": 0.35}, {"member": "R = phenyl", "rev-vdW-DF2": -0.43, "r²SCAN+rVV10": -0.36, "optB88-vdW": -0.43, "BEEF-vdW": -0.35}, {"member": "R = benzyl", "rev-vdW-DF2": -1.03, "r²SCAN+rVV10": -0.99, "optB88-vdW": -1.03, "BEEF-vdW": -0.94}, {"member": "R = 1H,1H,2H,2H-perfluorodecyl", "rev-vdW-DF2": -0.28, "r²SCAN+rVV10": -0.21, "optB88-vdW": -0.27, "BEEF-vdW": -0.19}, {"member": "R = 12,12,12-trifluorododecyl", "rev-vdW-DF2": -0.74, "r²SCAN+rVV10": -0.69, "optB88-vdW": -0.74, "BEEF-vdW": -0.66}, {"member": "R = biphenyl-4-yl", "rev-vdW-DF2": -0.69, "r²SCAN+rVV10": -0.62, "optB88-vdW": -0.69, "BEEF-vdW": -0.59}], "agreement": {"margin": 0.3, "all methods": {"on_each_member's_sign": {"agree": 4, "disagree": 0, "too_close_to_tell": 3}, "on_each_pair's_order": {"agree": 15, "disagree": 0, "too_close_to_tell": 6}}, "r²SCAN+rVV10 against rev-vdW-DF2": {"on_each_member's_sign": {"agree": 4, "disagree": 0, "too_close_to_tell": 3}, "on_each_pair's_order": {"agree": 15, "disagree": 0, "too_close_to_tell": 6}, "mean_difference": 0.0586, "mean_absolute_difference_as_percent_of_the_mean_size": 11.7, "mean_absolute_difference_in_changes_between_members_as_percent_of_their_mean_size": 3.0}, "optB88-vdW against rev-vdW-DF2": {"on_each_member's_sign": {"agree": 4, "disagree": 0, "too_close_to_tell": 3}, "on_each_pair's_order": {"agree": 16, "disagree": 0, "too_close_to_tell": 5}, "mean_difference": 0.00286, "mean_absolute_difference_as_percent_of_the_mean_size": 0.6, "mean_absolute_difference_in_changes_between_members_as_percent_of_their_mean_size": 0.9}, "BEEF-vdW against rev-vdW-DF2": {"on_each_member's_sign": {"agree": 4, "disagree": 0, "too_close_to_tell": 3}, "on_each_pair's_order": {"agree": 16, "disagree": 0, "too_close_to_tell": 5}, "mean_difference": 0.0871, "mean_absolute_difference_as_percent_of_the_mean_size": 17.4, "mean_absolute_difference_in_changes_between_members_as_percent_of_their_mean_size": 1.6}}}]}